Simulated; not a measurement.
{"series": "Selective deposition: Co(CO)₃(NO) [tricarbonyl(nitrosyl)cobalt] on a layer of SiMe₃(NMe₂) [(dimethylamino)trimethylsilane] on each surface", "what_changes": "the surface", "about": "These values are gathered from the members' own records, and the series may have further members that aren't given here. A pair of members is compared in the methods that have both. The methods disagree on it if two put it in opposite orders, each by more than any stated margin, and it's otherwise too close to tell if one is within that margin. Signs are counted likewise. A percentage is null where the mean size is within the margin. Agreement between methods doesn't show that they're right.", "quantities": [{"quantity": "the whole precursor's adsorption energy on the full layer, in eV", "methods_and_checks": ["Plane-wave PAW DFT on slabs in the DFT code. Learned potentials proposed the structures, r²SCAN+rVV10 converged them, and any other method is a single point on those. Energies have no zero-point terms. Each member has the fastest of its searched reactions, by transition-state theory at 250 °C and 10 Pa, so the sort can change along the series. A product can fall back until its by-product leaves, or until a further step uses it up, which is assumed to take a second. An H atom that splits off an arriving molecule on a metal is assumed not to return. The layer is one packing in a small periodic cell, on an ideal slab, and a missing molecule repeats in every cell. A real layer has a range of gaps, and boundaries and dirt, and can spread aside to make room. A co-reactant can also change it, as by hydrolysing a silane's remaining ligands. So these numbers don't say whether a real film grows. No barrier in a layer has been checked against a measurement. Forty cases on layers were searched again, from another seed and with twice the effort. In r²SCAN+rVV10, 76 bound states moved by 0.06 eV on average (5% of the binding), and three were lower by 0.2 to 0.9 eV. 126 reactions' tops moved by 0.15 eV (13% of their mean distance from the gas's level): 12 were lower by 0.2 to 1.3 eV, and 14 higher by 0.2 to 1.0. So the fastest rate at 250 °C moved over a hundredfold on 17 of 75 faces. Both searches share their potentials and their rules for sites, and can miss the same path. These are calculated steps on ideal slabs, and no forecast of whether or where a film grows, even where the methods agree. A rule that we built on such steps called 22 of 50 published cases of selective deposition rightly (44%), where always saying “no selectivity” gets 25."], "members": [{"member": "amorphous SiO₂ with 4.1 OH per nm²", "r²SCAN+rVV10": -0.47, "rev-vdW-DF2": -0.37, "optB88-vdW": -0.64, "HSE06-D3(BJ)": -0.48, "ωB97M-V": -0.53}, {"member": "bare Ru(0001)", "note": "It binds more strongly beyond a barrier to its entry.", "r²SCAN+rVV10": -0.41, "rev-vdW-DF2": -0.33, "optB88-vdW": -0.49}, {"member": "methylated amorphous SiO₂ (a model of SiOCH), with 2.8 Si–CH₃ and 1.4 OH per nm²", "r²SCAN+rVV10": -0.55, "rev-vdW-DF2": -0.41, "optB88-vdW": -0.73, "HSE06-D3(BJ)": -0.57, "ωB97M-V": -0.58}], "agreement": {"margin": 0.1, "all methods": {"on_each_member's_sign": {"agree": 3, "disagree": 0}, "on_each_pair's_order": {"agree": 0, "disagree": 0, "too_close_to_tell": 3}}, "rev-vdW-DF2 against r²SCAN+rVV10": {"on_each_member's_sign": {"agree": 3, "disagree": 0}, "on_each_pair's_order": {"agree": 0, "disagree": 0, "too_close_to_tell": 3}, "mean_difference": 0.107, "mean_absolute_difference_as_percent_of_the_mean_size": 22.4, "mean_absolute_difference_in_changes_between_members_as_percent_of_their_mean_size": null}, "optB88-vdW against r²SCAN+rVV10": {"on_each_member's_sign": {"agree": 3, "disagree": 0}, "on_each_pair's_order": {"agree": 1, "disagree": 0, "too_close_to_tell": 2}, "mean_difference": -0.143, "mean_absolute_difference_as_percent_of_the_mean_size": 30.1, "mean_absolute_difference_in_changes_between_members_as_percent_of_their_mean_size": null}, "HSE06-D3(BJ) against r²SCAN+rVV10": {"on_each_member's_sign": {"agree": 2, "disagree": 0}, "on_each_pair's_order": {"agree": 0, "disagree": 0, "too_close_to_tell": 1}, "mean_difference": -0.015, "mean_absolute_difference_as_percent_of_the_mean_size": 2.9, "mean_absolute_difference_in_changes_between_members_as_percent_of_their_mean_size": null}, "ωB97M-V against r²SCAN+rVV10": {"on_each_member's_sign": {"agree": 2, "disagree": 0}, "on_each_pair's_order": {"agree": 0, "disagree": 0, "too_close_to_tell": 1}, "mean_difference": -0.045, "mean_absolute_difference_as_percent_of_the_mean_size": 8.8, "mean_absolute_difference_in_changes_between_members_as_percent_of_their_mean_size": null}}}, {"quantity": "the energy of the fastest reaction's top on the full layer, from the reactants, in eV", "methods_and_checks": ["Plane-wave PAW DFT on slabs in the DFT code. Learned potentials proposed the structures, r²SCAN+rVV10 converged them, and any other method is a single point on those. Energies have no zero-point terms. Each member has the fastest of its searched reactions, by transition-state theory at 250 °C and 10 Pa, so the sort can change along the series. A product can fall back until its by-product leaves, or until a further step uses it up, which is assumed to take a second. An H atom that splits off an arriving molecule on a metal is assumed not to return. The layer is one packing in a small periodic cell, on an ideal slab, and a missing molecule repeats in every cell. A real layer has a range of gaps, and boundaries and dirt, and can spread aside to make room. A co-reactant can also change it, as by hydrolysing a silane's remaining ligands. So these numbers don't say whether a real film grows. No barrier in a layer has been checked against a measurement. Forty cases on layers were searched again, from another seed and with twice the effort. In r²SCAN+rVV10, 76 bound states moved by 0.06 eV on average (5% of the binding), and three were lower by 0.2 to 0.9 eV. 126 reactions' tops moved by 0.15 eV (13% of their mean distance from the gas's level): 12 were lower by 0.2 to 1.3 eV, and 14 higher by 0.2 to 1.0. So the fastest rate at 250 °C moved over a hundredfold on 17 of 75 faces. Both searches share their potentials and their rules for sites, and can miss the same path. These are calculated steps on ideal slabs, and no forecast of whether or where a film grows, even where the methods agree. A rule that we built on such steps called 22 of 50 published cases of selective deposition rightly (44%), where always saying “no selectivity” gets 25."], "members": [{"member": "amorphous SiO₂ with 4.1 OH per nm²", "note": "Co(CO)₃(NO) → Co(CO)₂(NO)* + CO.", "r²SCAN+rVV10": 1.24, "rev-vdW-DF2": 1.28, "optB88-vdW": 0.9, "HSE06-D3(BJ)": 0.95, "ωB97M-V": 0.64}, {"member": "bare Ru(0001)", "note": "Co(CO)₃(NO) → Co(CO)₂(NO)* + CO*. Its top is a constrained structure, and no saddle. Somewhere on its path inhibitors have moved across the face, with no barrier calculated for that.", "r²SCAN+rVV10": 0.12, "rev-vdW-DF2": 0.33, "optB88-vdW": -0.02}, {"member": "methylated amorphous SiO₂ (a model of SiOCH), with 2.8 Si–CH₃ and 1.4 OH per nm²", "note": "Co(CO)₃(NO) → Co(CO)₂(NO)* + CO. Its top is a constrained structure, and no saddle.", "r²SCAN+rVV10": 1.05, "rev-vdW-DF2": 1.05, "optB88-vdW": 0.66, "HSE06-D3(BJ)": 0.72, "ωB97M-V": 0.5}], "agreement": {"margin": 0.1, "all methods": {"on_each_member's_sign": {"agree": 2, "disagree": 0, "too_close_to_tell": 1}, "on_each_pair's_order": {"agree": 3, "disagree": 0}}, "rev-vdW-DF2 against r²SCAN+rVV10": {"on_each_member's_sign": {"agree": 3, "disagree": 0}, "on_each_pair's_order": {"agree": 3, "disagree": 0}, "mean_difference": 0.0833, "mean_absolute_difference_as_percent_of_the_mean_size": 10.4, "mean_absolute_difference_in_changes_between_members_as_percent_of_their_mean_size": 18.8}, "optB88-vdW against r²SCAN+rVV10": {"on_each_member's_sign": {"agree": 2, "disagree": 0, "too_close_to_tell": 1}, "on_each_pair's_order": {"agree": 3, "disagree": 0}, "mean_difference": -0.29, "mean_absolute_difference_as_percent_of_the_mean_size": 36.1, "mean_absolute_difference_in_changes_between_members_as_percent_of_their_mean_size": 22.3}, "HSE06-D3(BJ) against r²SCAN+rVV10": {"on_each_member's_sign": {"agree": 2, "disagree": 0}, "on_each_pair's_order": {"agree": 1, "disagree": 0}, "mean_difference": -0.31, "mean_absolute_difference_as_percent_of_the_mean_size": 27.1, "mean_absolute_difference_in_changes_between_members_as_percent_of_their_mean_size": 21.1}, "ωB97M-V against r²SCAN+rVV10": {"on_each_member's_sign": {"agree": 2, "disagree": 0}, "on_each_pair's_order": {"agree": 1, "disagree": 0}, "mean_difference": -0.575, "mean_absolute_difference_as_percent_of_the_mean_size": 50.2, "mean_absolute_difference_in_changes_between_members_as_percent_of_their_mean_size": 26.3}}}, {"quantity": "the whole precursor's adsorption energy on the layer with one molecule missing, in eV", "methods_and_checks": ["Plane-wave PAW DFT on slabs in the DFT code. Learned potentials proposed the structures, r²SCAN+rVV10 converged them, and any other method is a single point on those. Energies have no zero-point terms. Each member has the fastest of its searched reactions, by transition-state theory at 250 °C and 10 Pa, so the sort can change along the series. A product can fall back until its by-product leaves, or until a further step uses it up, which is assumed to take a second. An H atom that splits off an arriving molecule on a metal is assumed not to return. The layer is one packing in a small periodic cell, on an ideal slab, and a missing molecule repeats in every cell. A real layer has a range of gaps, and boundaries and dirt, and can spread aside to make room. A co-reactant can also change it, as by hydrolysing a silane's remaining ligands. So these numbers don't say whether a real film grows. No barrier in a layer has been checked against a measurement. Forty cases on layers were searched again, from another seed and with twice the effort. In r²SCAN+rVV10, 76 bound states moved by 0.06 eV on average (5% of the binding), and three were lower by 0.2 to 0.9 eV. 126 reactions' tops moved by 0.15 eV (13% of their mean distance from the gas's level): 12 were lower by 0.2 to 1.3 eV, and 14 higher by 0.2 to 1.0. So the fastest rate at 250 °C moved over a hundredfold on 17 of 75 faces. Both searches share their potentials and their rules for sites, and can miss the same path. These are calculated steps on ideal slabs, and no forecast of whether or where a film grows, even where the methods agree. A rule that we built on such steps called 22 of 50 published cases of selective deposition rightly (44%), where always saying “no selectivity” gets 25."], "members": [{"member": "amorphous SiO₂ with 4.1 OH per nm²", "r²SCAN+rVV10": -0.61, "rev-vdW-DF2": -0.45, "optB88-vdW": -0.73, "HSE06-D3(BJ)": -0.55, "ωB97M-V": -0.62}, {"member": "bare Ru(0001)", "rev-vdW-DF2": -3.27, "optB88-vdW": -3.39}]}]}